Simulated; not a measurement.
{"series": "Pairs of F on a site of O with a defect on a site of Zr in zircon-type ZrSiO4, at the charge 0", "what_changes": "the partner", "about": "These values are gathered from the members' own records, and the series may have further members that aren't given here. A pair of members is compared in the methods that have both. The methods disagree on it if two put it in opposite orders, each by more than any stated margin, and it's otherwise too close to tell if one is within that margin. Signs are counted likewise. A percentage is null where the mean size is within the margin. Agreement between methods doesn't show that they're right.", "quantities": [{"quantity": "the relaxation volume, in Å³", "methods_and_checks": ["Plane-wave PAW DFT, from supercells' stresses, with each method on its own lattice. Against measurements, and as a share of their mean size, HSE06 missed the volumes of 12 dopants in Si, Ge, GaAs and diamond by 20% on average, the pressure shifts of 16 levels in Si, Ge, GaAs and InP by 19%, and the traceless dipoles of 6 defects in Si and diamond by 26%, with every clear sign right. Most of those levels' shifts are largely the band's own. No other host was checked, and so no oxide or nitride."], "members": [{"member": "La on a site of Zr", "HSE06": 17.1, "DD-r²SCAN": 16.9, "r²SCAN": 17.0, "HSEsol": 16.4}, {"member": "Y on a site of Zr", "HSE06": 8.3, "DD-r²SCAN": 8.0, "r²SCAN": 8.0, "HSEsol": 7.8}], "agreement": {"margin": 0.7, "all methods": {"on_each_member's_sign": {"agree": 2, "disagree": 0}, "on_each_pair's_order": {"agree": 1, "disagree": 0}}, "DD-r²SCAN against HSE06": {"on_each_member's_sign": {"agree": 2, "disagree": 0}, "on_each_pair's_order": {"agree": 1, "disagree": 0}, "mean_difference": -0.25, "mean_absolute_difference_as_percent_of_the_mean_size": 2.0, "mean_absolute_difference_in_changes_between_members_as_percent_of_their_mean_size": 1.1}, "r²SCAN against HSE06": {"on_each_member's_sign": {"agree": 2, "disagree": 0}, "on_each_pair's_order": {"agree": 1, "disagree": 0}, "mean_difference": -0.2, "mean_absolute_difference_as_percent_of_the_mean_size": 1.6, "mean_absolute_difference_in_changes_between_members_as_percent_of_their_mean_size": 2.3}, "HSEsol against HSE06": {"on_each_member's_sign": {"agree": 2, "disagree": 0}, "on_each_pair's_order": {"agree": 1, "disagree": 0}, "mean_difference": -0.6, "mean_absolute_difference_as_percent_of_the_mean_size": 4.7, "mean_absolute_difference_in_changes_between_members_as_percent_of_their_mean_size": 2.3}}}]}